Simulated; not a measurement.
{"formula": "CaCoPN", "space_group": "P4/nmm", "property": "orbital make-up of the electronic states", "method": {"name": "r²SCAN, with Löwdin's projections of the states", "program": "our DFT code", "known_error": "In our tests on 61 crystals, our DFT code and VASP agreed within 0.05 eV on a centre and 1 point on a share nine times in ten, but another choice of orbitals often changes a share by 10 to 60% of itself, and typically moves a centre by 0.1 eV, or by 0.3 for an early metal's d and 0.7 for a metal's p."}, "notes": ["Our DFT code projects the states on free atoms' orbitals, made orthogonal by Löwdin's method, and our own script averages over energy, so counts and shares are approximate.", "A shell's centre is the mean energy of the middle 80% of its filled states, over all its element's atoms, and its marks are the means around their 10% and 90% points. Its count includes its share of the bonds, so a formally empty shell has one too.", "What a shell has below the lowest energy that is counted, as in the 2s bands of N, O and F, is left out, so its count can be short.", "Energies are from the Fermi level, and states are counted down to −12 eV. A shell may have gaps between its marks, so its centre is a mean and needn't be a level. Weight in a distant band can pull a mark far out, and the centre too.", "Densities of states are of both spins, and are converged to about 5%, except beside narrow peaks and in dips. Those at the Fermi level are averaged over about 0.1 eV, so beside a steep edge they take in its tail.", "The rest of the states lies in shells that aren't named, such as most elements' outer s, or in no orbital, as between the atoms. Most metals' empty p shells aren't projected on, so their neighbours' counts and shares take in part of that weight.", "The empty d shell of Ca is projected on for the shares, and not for the counts.", "The d shell of Ca is wide enough to take in part of the neighbours' states, so its weight at the Fermi level can be too high."], "structure": {"origin_choice": 2, "cell": {"a": 3.612, "c": 8.065}, "sites": [["Ca", "2c", 0.25, 0.25, 0.3494], ["Co", "2a", 0.75, 0.25, 0], ["P", "2c", 0.25, 0.25, 0.8479], ["N", "2c", 0.25, 0.25, 0.6448]], "relaxed_in": "r²SCAN", "starting_structure": "a guess, made by putting other elements into another crystal's structure, and relaxing or resizing it with learned potentials"}, "values": {"filled_shells": {"Co 3d": {"electrons_per_atom": 8.1, "centre_eV": -2.31, "lower_mark_eV": -4.7, "upper_mark_eV": -0.9}, "P 3p": {"electrons_per_atom": 3.2, "centre_eV": -5.49, "lower_mark_eV": -8.4, "upper_mark_eV": -2.7}, "N 2p": {"electrons_per_atom": 4.5, "centre_eV": -3.77, "lower_mark_eV": -6.1, "upper_mark_eV": -1.8}}, "states_at_the_fermi_level_per_eV_per_atom": 0.24, "mean_states_per_eV_per_atom_in_ranges_from_the_fermi_level": {"−1.5 to 0 eV": 0.4, "−0.3 to 0 eV": 0.32, "0 to 0.3 eV": 0.19, "0 to 1.5 eV": 0.29}, "shares_at_the_fermi_level_percent": {"Co 3d": 47, "P 3p": 17, "N 2p": 16, "Ca 3d": 10, "the rest": 10}, "states_at_the_fermi_level_per_eV_per_atom_of_its_element": {"Ca 3d": 0.098, "Co 3d": 0.44, "P 3p": 0.16, "N 2p": 0.15}}, "ground_state": {"method": "r²SCAN", "program": "our DFT code", "energy_above_hull_meV_per_atom": 0, "magnetic_order": "none"}, "notes_on_the_results": {"notes": ["Within 1.5 eV of the Fermi level the density of states, per eV and atom and averaged over about 0.1 eV, is highest (0.95) at the lower end of that range. Within 1.5 eV of the Fermi level it is lowest (0.11) at −0.75 eV."]}, "run_times": {"this_property": ["Our DFT code, r²SCAN single point with density of states, 2 runs (8 atoms, 500 k-points, 2,592-point k-mesh for the density of states): 29 to 32 s each on 4 vCPUs (AMD EPYC).", "Of these, the runs added for the analysis of the shells (methods run: r²SCAN) used 1.9 vCPU-minutes.", "Of these, the runs added for the analysis of the Fermi level (methods run: r²SCAN) used 2.1 vCPU-minutes.", "A calculation may also rest on runs that weren't added for it."]}}